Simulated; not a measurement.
{"formula": "FrNH2", "space_group": "P2_1/m", "property": "Bader charges", "method": {"name": "r²SCAN, with Bader's analysis of the density", "program": "our DFT code", "known_error": "In our tests on over 100 crystals, our DFT code's and VASP's mean charges of an element differed by 0.01 e in the median, and by about 0.3 e at most, in perchlorates, where our DFT code's match a calculation with all the electrons."}, "notes": ["A Bader charge is not an oxidation state: in a salt it's usually smaller, and in an alloy it also counts how the atoms share the space.", "Our own script averages the atoms' charges, and gives any maximum of the density on a bond between two like atoms of a non-metal or metalloid to those atoms.", "The values leave out spin–orbit coupling.", "The remaining notes are on the crystal's structure and ground state.", "Nearly all the compounds of Fr from which the hull is built are copies of like elements' compounds, so a missing competing phase is likelier than usual.", "The gap in r²SCAN is typically 20 to 30% too narrow, by our tests."], "values": {"mean_charges_e": {"Fr": 0.83, "N": -1.34, "H": 0.25}, "mean_basin_volumes_Å3": {"Fr": 43.7, "N": 22.1, "H": 5.4}}, "structure": {"cell": {"a": 5.276, "b": 4.35, "c": 6.84, "beta": 101.99}, "sites": [["Fr", "2e", 0.1828, 0.25, 0.2924], ["N", "2e", 0.2721, 0.25, 0.7785], ["H", "4f", 0.358, 0.0682, 0.8621]], "relaxed_in": "r²SCAN", "starting_structure": "a guess, made by putting other elements into another crystal's structure, with its cell estimated from like compounds, by learned potentials and a fit to DFT's volumes"}, "ground_state": {"method": "r²SCAN", "program": "our DFT code", "energy_above_hull_meV_per_atom": 0, "magnetic_order": "none"}, "run_times": {"this_property": ["Our DFT code, r²SCAN single point with Bader charges (8 atoms, 240 k-points): 14 s on 4 vCPUs (Intel Xeon)."]}}